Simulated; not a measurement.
{"formula": "KGd2NbO6", "space_group": "C2/m", "property": "band gap", "method": {"name": "HSE06, without phonons or spin–orbit coupling", "program": "dft", "known_error": "In our tests on 35 oxides of early transition metals to which it gave over 4 eV, HSE06's gap was always wider than the measured one, mostly an edge of absorption, by 1.0 eV on average."}, "notes": ["HSE06 with spin–orbit coupling isn't set up here for magnets.", "Coordinates of k are in the reciprocal axes of the conventional cell.", "The remaining notes are on the crystal's structure and ground state.", "r²SCAN can choose the wrong magnetic order, or give one to a crystal that really has none."], "values": {"band_gap_eV": 5.28, "gap_type": "indirect", "valence_top_at": "Γ", "conduction_bottom_at": "zone-boundary point k = (1, 0, −0.5)", "least_direct_gap_eV": 5.35, "least_direct_gap_at": "zone-boundary point k = (0, 0, 0.5)", "band_gap_with_spin_orbit_eV": null}, "structure": {"cell": {"a": 12.379, "b": 5.614, "c": 8.597, "beta": 105.76}, "sites": [["K", "4i", 0.1156, 0, 0.4775], ["Gd", "4i", 0.1283, 0, 0.9307], ["Gd", "4i", 0.4126, 0, 0.7993], ["Nb", "4i", 0.3408, 0, 0.2971], ["O", "4g", 0, 0.2501, 0], ["O", "4i", 0.328, 0, 0.5051], ["O", "8j", 0.0476, 0.2648, 0.7111], ["O", "8j", 0.2333, 0.2366, 0.1659]], "relaxed_in": "r²SCAN", "starting_structure": "a guess, made by putting other elements into another crystal's structure, and relaxing or resizing it with learned potentials"}, "ground_state": {"method": "r²SCAN", "program": "dft", "energy_above_hull_meV_per_atom": 0, "band_gap_eV": 4.09, "magnetic_order": "antiferromagnetic"}, "run_times": {"this_property": ["HSE06 single point with band energies (20 atoms, 30 k-points, bands at 7 k-points, spin-polarised): 1.9 min on 16 vCPUs (Intel Xeon)."]}}